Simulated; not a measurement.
{"formula": "FrTlCl3", "space_group": "Fm-3m", "property": "band gap", "method": {"name": "HSE06, without phonons or spin–orbit coupling, but for the values that name the coupling", "program": "dft", "known_error": "In our tests on 150 semiconductors to which it gave 1 to 4 eV, HSE06 missed the measured gap by 0.3 eV on average, and was up to about 1 eV too narrow in ionic ones."}, "notes": ["The change that spin–orbit coupling makes to the gap is from HSE06 made self-consistent with it.", "The remaining notes are on the crystal's structure and ground state.", "Nearly all the compounds of Fr from which the hull is built are copies of like elements' compounds, so a missing competing phase is likelier than usual."], "values": {"band_gap_eV": 1.55, "gap_type": "indirect", "valence_top_at": "X", "conduction_bottom_at": "L", "least_direct_gap_eV": 2.2, "least_direct_gap_at": "W", "band_gap_with_spin_orbit_eV": 1.51, "least_direct_gap_with_spin_orbit_eV": 2.19}, "structure": {"cell": {"a": 11.085}, "sites": [["Fr", "8c", 0.25, 0.25, 0.25], ["Tl", "4a", 0, 0, 0], ["Tl", "4b", 0.5, 0.5, 0.5], ["Cl", "24e", 0.2344, 0, 0]], "relaxed_in": "r²SCAN+rVV10", "starting_structure": "a guess, made by putting other elements into another crystal's structure, with its cell estimated from like compounds, by learned potentials and a fit to DFT's volumes"}, "ground_state": {"method": "r²SCAN+rVV10", "program": "dft", "energy_above_hull_meV_per_atom": 5, "band_gap_eV": 1.12, "band_gap_with_spin_orbit_eV": 1.09, "magnetic_order": "none"}, "run_times": {"this_property": ["HSE06 single point (10 atoms, 4×4×4 k-mesh): 10 s on 16 vCPUs (Intel Xeon).", "HSE06 single point with band energies (10 atoms, 16 k-points, bands at 2 k-points): 22 s on 16 vCPUs (Intel Xeon).", "HSE06+SOC single point with band energies (10 atoms, 16 k-points, bands at 2 k-points): 5.5 min on 32 vCPUs (Intel Xeon).", "Together these used 3.0 vCPU-hours."]}}